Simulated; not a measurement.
{"subject": "Diffusion of Ir along the Σ5 (210)[001] symmetric tilt boundary of Rh (fcc)", "series": ["Solutes and the host's own atoms diffusing along the Σ5 (210)[001] symmetric tilt boundary of Rh (fcc), in which the moving element changes", "Diffusion of Ir along grain boundaries of Rh (fcc), in which the boundary changes", "Diffusion of Ir along the Σ5 (210)[001] symmetric tilt boundary of metals, in which the host changes"], "method": "Plane-wave PAW r²SCAN, at a cutoff of 570 eV, with no spin–orbit coupling, zero-point energy, tunnelling or entropy. The periodic cell has 150 sites and one defect, 8.5 Å from its images. Its size is fixed, as are the atoms at its second boundary, 13.1 Å away. The perfect crystal's cell has 108 sites, and meshes that are about as dense. A learned potential proposed the defect's forms and the hops between them, some of several atoms at once, within about 4.5 Å of the boundary. An optimiser of ours then relaxed on r²SCAN's forces the forms that might be lowest, and the forms and saddles of the lowest routes, aiming at 0.03 eV/Å, on 5 k-points and with a Gaussian smearing of 0.25 eV. Those runs had no spin. It passed by those of the host's hops that the potential, corrected by the case's DFT results, put about 0.3 eV or more under their route's top. Hops in which atoms pass from site to site in a ring round the cell were left out. Each relaxed hop was traced from end to end, in steps that move no atom by more than about 1 Å, so a short one may have no points but its ends and its top. No frequencies were calculated. Each energy is a single point on 25 k-points, with a search for lower electronic states, extrapolated from a smearing of 0.15 eV. There the program solves a few k-points and interpolates to the rest, and the search's trials take a coarser mesh. The other methods are such single points on r²SCAN's deciding structures, on 25 k-points, scaled to their own volume of Rh: PBEsol (360 eV, lengths × 0.9943) and RPBE (360 eV, lengths × 1.0142). Lengths, charges and moments are r²SCAN's. A route is a chain of hops that carries Ir on without end, at least partly along the named direction, and its migration barrier is its highest point over that defect's lowest form. A guest and its vacancy or extra atom travel together, within about half the cell's width, so routes on which they part are left out. Each activation energy counts from the lowest state in its own cell, so where the boundary binds the mover it can have a higher one than the crystal and still carry more. An activation energy adds the cost of forming that defect from the lowest state of Ir in the same cell, with the host's atoms taken from or given to the perfect crystal.", "known_errors": "In random cases without a gap, a second search, twice as hard and on another potential, changed the easiest direction's value by 0.03 eV on average (2% of the mean value), and by over 0.1 eV in 4 of 32, and the other direction's by 0.02 eV on average (1% of the mean value), and by over 0.1 eV in 3 of 32. In tests, mostly of metals' grain boundaries, a new search in a cell of about twice the area changed the easiest direction's value by 0.15 eV on average (8% of the mean value), and by over 0.1 eV in 7 of 12, and the other direction's by 0.13 eV on average (6% of the mean value), and by over 0.1 eV in 3 of 11. One ordered boundary or interface at 0 K isn't a real one, which is more disordered and has many routes.", "lab_check": "This sort missed its lab check, of activation energies in metals. Differences between guests in one metal were off by 0.41 eV, or 148% of their measured size. Differences between metals' self-diffusion were off by 0.50 eV, or 54% of their measured size. Most guests' measurements are of the triple product, which includes segregation, and were compared with the route's top over the guest in the perfect crystal. The median of three of our higher-energy boundaries stood for a polycrystal. Each was taken in its easiest direction, though a real polycrystal needs the harder ones too.", "clean_boundary": {"method": "r²SCAN", "crystal": "fcc", "sigma": 5, "disorientation_deg": 36.87, "energy_J_m2": 1.457, "excess_volume_A": 0.38, "work_of_separation_J_m2": 4.15, "roomiest_hole_radius_A": 2.2, "roomiest_hole_radius_in_the_bulk_A": 1.9, "repeat_in_coincidence_cells": 1, "found_by": "A search of 1,798 trials on interatomic potentials, ranked by the learned PET-MAD, varied the grains' slide, the boundary's number of atoms and its repeat, at the crystal's composition. r²SCAN relaxed the lowest candidates, and this is the lowest of those that ended soundly, or the simplest that ties with it."}, "doubts": ["Some of these results are doubtful; see the notes after them."], "in_the_perfect_crystal": [{"defect": "Ir on a site", "searched": {"PET-MAD": {"starts": 5, "forms": 1}, "r²SCAN": {"forms": 1}}, "forms": [{"form": "A", "Ir": {"neighbours_A": {"Rh": [2.68, 2.68, 2.68, 2.68, 2.68, 2.68, 2.68, 2.68, 2.68, 2.68, 2.68, 2.68]}, "next_atom_beyond_those_A": 3.81, "Voronoi_volume_A3": 13.7, "from_the_nearest_Rh_site_A": 0.0, "Bader_charge_e": -0.15}, "over_the_lowest_form_eV": {"r²SCAN": 0.0}}], "lowest_form_over_the_lowest_state_of_Ir_here_eV": {"r²SCAN": 0.0, "PBEsol": 0.0, "RPBE": 0.0}}, {"defect": "Ir in place of Rh, with one Rh vacancy", "searched": {"PET-MAD": {"starts": 20, "forms": 5, "paths": 12}, "r²SCAN": {"forms": 5, "paths": 1}}, "forms": [{"form": "A", "Ir": {"neighbours_A": {"Rh": [2.67, 2.67, 2.67, 2.67, 2.68, 2.68, 2.68, 2.68, 2.7, 2.7, 2.7, 2.7]}, "next_atom_beyond_those_A": 3.8, "Voronoi_volume_A3": 13.7, "from_the_nearest_Rh_site_A": 0.02, "Bader_charge_e": -0.16}, "emptiest_Rh_site_before_it_was_emptied": {"neighbours_A": {"Rh": [2.69, 2.69, 2.69, 2.69, 2.69, 2.69, 2.69, 2.69, 2.69, 2.69, 2.69, 2.69]}, "next_atom_beyond_those_A": 3.8, "Voronoi_volume_A3": 13.7}, "nearest_atom_to_that_site_now_A": 2.64, "Ir_to_that_A": 3.78, "over_the_lowest_form_eV": {"r²SCAN": 0.0}}, {"form": "B", "Ir": {"neighbours_A": {"Rh": [2.68, 2.68, 2.68, 2.68, 2.68, 2.68, 2.69, 2.69, 2.69, 2.69, 2.69, 2.71]}, "next_atom_beyond_those_A": 3.8, "Voronoi_volume_A3": 13.7, "from_the_nearest_Rh_site_A": 0.01, "Bader_charge_e": -0.14}, "emptiest_Rh_site_before_it_was_emptied": {"neighbours_A": {"Rh": [2.69, 2.69, 2.69, 2.69, 2.69, 2.69, 2.69, 2.69, 2.69, 2.69, 2.69, 2.69]}, "next_atom_beyond_those_A": 3.8, "Voronoi_volume_A3": 13.7}, "nearest_atom_to_that_site_now_A": 2.64, "Ir_to_that_A": 5.36, "over_the_lowest_form_eV": {"r²SCAN": 0.03}}, {"form": "C", "Ir": {"neighbours_A": {"Rh": [2.64, 2.64, 2.64, 2.64, 2.67, 2.67, 2.69, 2.69, 2.69, 2.69, 2.7]}, "next_atom_beyond_those_A": 3.76, "Voronoi_volume_A3": 14.5, "from_the_nearest_Rh_site_A": 0.02, "Bader_charge_e": -0.14}, "emptiest_Rh_site_before_it_was_emptied": {"neighbours_A": {"Rh": [2.69, 2.69, 2.69, 2.69, 2.69, 2.69, 2.69, 2.69, 2.69, 2.69, 2.69, 2.69]}, "next_atom_beyond_those_A": 3.8, "Voronoi_volume_A3": 13.7}, "nearest_atom_to_that_site_now_A": 2.63, "Ir_to_that_A": 2.66, "over_the_lowest_form_eV": {"r²SCAN": 0.03}}, {"form": "D", "Ir": {"neighbours_A": {"Rh": [2.68, 2.68, 2.68, 2.68, 2.68, 2.68, 2.69, 2.69, 2.69, 2.69, 2.7, 2.7]}, "next_atom_beyond_those_A": 3.8, "Voronoi_volume_A3": 13.7, "from_the_nearest_Rh_site_A": 0.01, "Bader_charge_e": -0.16}, "emptiest_Rh_site_before_it_was_emptied": {"neighbours_A": {"Rh": [2.69, 2.69, 2.69, 2.69, 2.69, 2.69, 2.69, 2.69, 2.69, 2.69, 2.69, 2.69]}, "next_atom_beyond_those_A": 3.8, "Voronoi_volume_A3": 13.7}, "nearest_atom_to_that_site_now_A": 2.64, "Ir_to_that_A": 4.65, "over_the_lowest_form_eV": {"r²SCAN": 0.05}}], "lowest_form_over_the_lowest_state_of_Ir_here_eV": {"r²SCAN": 1.78, "PBEsol": 2.02, "RPBE": 1.67}, "main_hops": [{"hop": 1, "between_forms": ["C", "C"], "atoms_that_move_A": [["Ir", 2.64]], "Ir_at_the_top": {"neighbours_A": {"Rh": [2.46, 2.46, 2.46, 2.46, 2.87, 2.87, 2.87, 2.87]}, "next_atom_beyond_those_A": 3.54, "Voronoi_volume_A3": 17.1, "Bader_charge_e": -0.05}, "top_over_its_two_ends_eV": {"r²SCAN": [2.26, 2.26]}, "top_over_the_lowest_form_eV": {"r²SCAN": 2.29}}], "lowest_route_in_any_direction": {"hops_in_a_repeat": 4, "repeat_A": 2.69, "highest_hop": 1, "migration_barrier_eV": {"r²SCAN": 2.29, "PBEsol": 2.42, "RPBE": 2.12}}}, {"defect": "Ir as an interstitial, or on a site beside an interstitial Rh atom", "not_calculated": "The learned potential put this defect's forms, and any routes that it found, over 1 eV above another's."}], "at_the_boundary": [{"defect": "Ir on a site", "searched": {"PET-MAD": {"starts": 27, "forms": 11}, "r²SCAN": {"forms": 11}}, "forms": [{"form": "A", "Ir": {"height_A": 1.15, "neighbours_A": {"Rh": [2.38, 2.57, 2.57, 2.58, 2.59, 2.64, 2.64, 2.76, 2.76, 2.84]}, "next_atom_beyond_those_A": 3.63, "Voronoi_volume_A3": 14.1, "from_the_nearest_Rh_site_A": 0.01, "Bader_charge_e": -0.13}, "over_the_lowest_form_eV": {"r²SCAN": 0.0}}, {"form": "B", "Ir": {"height_A": 2.68, "neighbours_A": {"Rh": [2.58, 2.58, 2.68, 2.68, 2.68, 2.7, 2.7, 2.7, 2.7, 2.71, 2.71, 2.83]}, "next_atom_beyond_those_A": 3.76, "Voronoi_volume_A3": 13.7, "from_the_nearest_Rh_site_A": 0.02, "Bader_charge_e": -0.15}, "over_the_lowest_form_eV": {"r²SCAN": 0.03}}, {"form": "C", "Ir": {"height_A": 3.57, "neighbours_A": {"Rh": [2.6, 2.66, 2.66, 2.67, 2.67, 2.67, 2.68, 2.69, 2.71, 2.71, 2.73, 2.73]}, "next_atom_beyond_those_A": 3.77, "Voronoi_volume_A3": 13.6, "from_the_nearest_Rh_site_A": 0.01, "Bader_charge_e": -0.15}, "over_the_lowest_form_eV": {"r²SCAN": 0.07}}], "lowest_form_over_the_lowest_state_of_Ir_here_eV": {"r²SCAN": 0.0, "PBEsol": 0.0, "RPBE": 0.0}}, {"defect": "Ir in place of Rh, with one Rh vacancy", "searched": {"PET-MAD": {"starts": 252, "forms": 227, "paths": 452}, "r²SCAN": {"forms": 45, "paths": 15, "further_tops_looked_at": 4}}, "forms": [{"form": "A", "Ir": {"height_A": 2.64, "neighbours_A": {"Rh": [2.58, 2.58, 2.66, 2.68, 2.68, 2.69, 2.69, 2.71, 2.72, 2.72, 2.73, 2.78]}, "next_atom_beyond_those_A": 3.8, "Voronoi_volume_A3": 13.7, "from_the_nearest_Rh_site_A": 0.05, "Bader_charge_e": -0.14}, "emptiest_Rh_site_before_it_was_emptied": {"height_A": 1.15, "neighbours_A": {"Rh": [2.37, 2.58, 2.58, 2.6, 2.6, 2.65, 2.65, 2.78, 2.78, 2.85]}, "next_atom_beyond_those_A": 3.63, "Voronoi_volume_A3": 14.3}, "nearest_atom_to_that_site_now_A": 2.09, "Ir_to_that_A": 3.74, "over_the_lowest_form_eV": {"r²SCAN": 0.0}}, {"form": "B", "Ir": {"height_A": 1.15, "neighbours_A": {"Rh": [2.37, 2.56, 2.57, 2.57, 2.6, 2.63, 2.66, 2.74, 2.76, 2.85]}, "next_atom_beyond_those_A": 3.61, "Voronoi_volume_A3": 14.0, "from_the_nearest_Rh_site_A": 0.01, "Bader_charge_e": -0.14}, "emptiest_Rh_site_before_it_was_emptied": {"height_A": 1.15, "neighbours_A": {"Rh": [2.37, 2.58, 2.58, 2.6, 2.6, 2.65, 2.65, 2.78, 2.78, 2.85]}, "next_atom_beyond_those_A": 3.63, "Voronoi_volume_A3": 14.3}, "nearest_atom_to_that_site_now_A": 2.09, "Ir_to_that_A": 4.65, "over_the_lowest_form_eV": {"r²SCAN": 0.06}}, {"form": "C", "Ir": {"height_A": 2.69, "neighbours_A": {"Rh": [2.56, 2.63, 2.65, 2.65, 2.66, 2.7, 2.72, 2.73, 2.73, 2.76, 2.77]}, "next_atom_beyond_those_A": 3.71, "Voronoi_volume_A3": 14.7, "from_the_nearest_Rh_site_A": 0.09, "Bader_charge_e": -0.15}, "emptiest_Rh_site_before_it_was_emptied": {"height_A": 1.22, "neighbours_A": {"Rh": [2.37, 2.59, 2.59, 2.6, 2.61, 2.64, 2.64, 2.79, 2.83, 2.83]}, "next_atom_beyond_those_A": 3.64, "Voronoi_volume_A3": 14.4}, "nearest_atom_to_that_site_now_A": 2.09, "Ir_to_that_A": 2.51, "over_the_lowest_form_eV": {"r²SCAN": 0.09}}, {"form": "D", "Ir": {"height_A": 1.87, "neighbours_A": {"Rh": [2.61, 2.62, 2.63, 2.69, 2.69, 2.7, 2.71, 2.72, 2.73, 2.73, 2.73]}, "next_atom_beyond_those_A": 3.66, "Voronoi_volume_A3": 14.6, "from_the_nearest_Rh_site_A": 0.04, "Bader_charge_e": -0.14}, "emptiest_Rh_site_before_it_was_emptied": {"height_A": 1.15, "neighbours_A": {"Rh": [2.37, 2.58, 2.58, 2.6, 2.6, 2.65, 2.65, 2.78, 2.78, 2.85]}, "next_atom_beyond_those_A": 3.63, "Voronoi_volume_A3": 14.3}, "nearest_atom_to_that_site_now_A": 2.09, "Ir_to_that_A": 5.43, "over_the_lowest_form_eV": {"r²SCAN": 0.11}}, {"form": "E", "Ir": {"height_A": 1.74, "neighbours_A": {"Rh": [2.6, 2.63, 2.68, 2.69, 2.7, 2.7, 2.72, 2.72, 2.72, 2.73, 2.77]}, "next_atom_beyond_those_A": 3.57, "Voronoi_volume_A3": 14.7, "from_the_nearest_Rh_site_A": 0.07, "Bader_charge_e": -0.15}, "emptiest_Rh_site_before_it_was_emptied": {"height_A": 1.22, "neighbours_A": {"Rh": [2.37, 2.59, 2.59, 2.6, 2.61, 2.64, 2.64, 2.79, 2.83, 2.83]}, "next_atom_beyond_those_A": 3.64, "Voronoi_volume_A3": 14.4}, "nearest_atom_to_that_site_now_A": 2.09, "Ir_to_that_A": 3.9, "over_the_lowest_form_eV": {"r²SCAN": 0.13}}, {"form": "F", "Ir": {"height_A": 1.88, "neighbours_A": {"Rh": [2.62, 2.62, 2.64, 2.65, 2.67, 2.7, 2.72, 2.72, 2.73, 2.73]}, "next_atom_beyond_those_A": 3.61, "Voronoi_volume_A3": 15.5, "from_the_nearest_Rh_site_A": 0.02, "Bader_charge_e": -0.15}, "emptiest_Rh_site_before_it_was_emptied": {"height_A": 1.22, "neighbours_A": {"Rh": [2.37, 2.59, 2.59, 2.6, 2.61, 2.64, 2.64, 2.79, 2.83, 2.83]}, "next_atom_beyond_those_A": 3.64, "Voronoi_volume_A3": 14.4}, "nearest_atom_to_that_site_now_A": 2.09, "Ir_to_that_A": 2.6, "over_the_lowest_form_eV": {"r²SCAN": 0.16}}, {"form": "G", "Ir": {"height_A": 1.88, "neighbours_A": {"Rh": [2.62, 2.62, 2.63, 2.69, 2.7, 2.7, 2.71, 2.72, 2.73, 2.74, 2.74]}, "next_atom_beyond_those_A": 3.67, "Voronoi_volume_A3": 14.7, "from_the_nearest_Rh_site_A": 0.05, "Bader_charge_e": -0.15}, "emptiest_Rh_site_before_it_was_emptied": {"height_A": 1.79, "neighbours_A": {"Rh": [2.6, 2.65, 2.65, 2.71, 2.71, 2.71, 2.73, 2.74, 2.74, 2.77, 2.77]}, "next_atom_beyond_those_A": 3.66, "Voronoi_volume_A3": 15.0}, "nearest_atom_to_that_site_now_A": 2.41, "Ir_to_that_A": 5.29, "over_the_lowest_form_eV": {"r²SCAN": 0.64}}, {"form": "H", "Ir": {"height_A": 1.25, "neighbours_A": {"Rh": [2.39, 2.51, 2.51, 2.58, 2.69, 2.69, 2.71, 2.71, 2.91]}, "next_atom_beyond_those_A": 3.56, "Voronoi_volume_A3": 15.4, "from_the_nearest_Rh_site_A": 0.14, "Bader_charge_e": -0.13}, "emptiest_Rh_site_before_it_was_emptied": {"height_A": 1.87, "neighbours_A": {"Rh": [2.61, 2.64, 2.64, 2.7, 2.71, 2.71, 2.73, 2.74, 2.74, 2.76, 2.76]}, "next_atom_beyond_those_A": 3.66, "Voronoi_volume_A3": 15.0}, "nearest_atom_to_that_site_now_A": 2.47, "Ir_to_that_A": 2.47, "over_the_lowest_form_eV": {"r²SCAN": 0.66}}], "lowest_form_over_the_lowest_state_of_Ir_here_eV": {"r²SCAN": 1.17, "PBEsol": 1.24, "RPBE": 1.05}, "main_hops": [{"hop": 1, "between_forms": ["E", "B"], "atoms_that_move_A": [["Ir", 2.67], ["Rh", 2.62], ["Rh", 2.09]], "Ir_at_the_top": {"height_A": 1.09, "neighbours_A": {"Rh": [2.45, 2.47, 2.51, 2.56, 2.63, 2.69, 2.69]}, "next_atom_beyond_those_A": 2.97, "Voronoi_volume_A3": 15.4, "Bader_charge_e": -0.11}, "top_over_its_two_ends_eV": {"r²SCAN": [1.15, 1.23]}, "top_over_the_lowest_form_eV": {"r²SCAN": 1.29}}, {"hop": 2, "between_forms": ["one that isn't listed", "one that isn't listed"], "atoms_that_move_A": [["Ir", 2.7]], "Ir_at_the_top": {"height_A": 1.17, "neighbours_A": {"Rh": [2.41, 2.5, 2.55, 2.57, 2.75, 2.81, 3.01]}, "next_atom_beyond_those_A": 3.17, "Voronoi_volume_A3": 17.5, "Bader_charge_e": -0.11}, "top_over_the_lowest_form_eV": {"r²SCAN": 1.29}}, {"hop": 3, "between_forms": ["one that isn't listed", "one that isn't listed"], "atoms_that_move_A": [["Rh", 2.41]], "Rh_at_the_top": {"height_A": 1.4, "neighbours_A": {"Rh": [2.46, 2.48, 2.55, 2.56, 2.57]}, "next_atom_beyond_those_A": 2.96, "Voronoi_volume_A3": 17.7, "Bader_charge_e": 0.03}, "top_over_the_lowest_form_eV": {"r²SCAN": 1.32}}, {"hop": 4, "between_forms": ["H", "F"], "atoms_that_move_A": [["Ir", 2.46]], "Ir_at_the_top": {"height_A": 1.45, "neighbours_A": {"Rh": [2.47, 2.47, 2.49, 2.55, 2.62, 2.62]}, "next_atom_beyond_those_A": 2.9, "Voronoi_volume_A3": 15.7, "Bader_charge_e": -0.11}, "top_over_its_two_ends_eV": {"r²SCAN": [0.69, 1.18]}, "top_over_the_lowest_form_eV": {"r²SCAN": 1.35}}, {"hop": 5, "between_forms": ["G", "D"], "atoms_that_move_A": [["Rh", 2.37]], "Rh_at_the_top": {"height_A": 1.28, "neighbours_A": {"Rh": [2.47, 2.48, 2.55, 2.55, 2.56]}, "next_atom_beyond_those_A": 2.99, "Voronoi_volume_A3": 17.8, "Bader_charge_e": 0.02}, "top_over_its_two_ends_eV": {"r²SCAN": [0.72, 1.26]}, "top_over_the_lowest_form_eV": {"r²SCAN": 1.37}}], "lowest_route_along_[001]": {"hops_in_a_repeat": 6, "repeat_A": {"[001]": 3.8, "[1-20]": 0.0}, "highest_hop": 1, "migration_barrier_eV": {"r²SCAN": 1.29, "PBEsol": 1.37, "RPBE": 1.2}}, "lowest_route_along_[1-20]": {"hops_in_a_repeat": 12, "repeat_A": {"[001]": 1.9, "[1-20]": 4.25}, "highest_hop": 5, "migration_barrier_eV": {"r²SCAN": 1.37, "PBEsol": 1.49, "RPBE": 1.27}}}, {"defect": "Ir as an interstitial, or on a site beside an interstitial Rh atom", "searched": {"PET-MAD": {"starts": 164, "forms": 45, "paths": 740}, "r²SCAN": {"forms": 14, "paths": 4, "further_tops_looked_at": 7}}, "forms": [{"form": "A", "Ir": {"height_A": 1.24, "neighbours_A": {"Rh": [2.41, 2.59, 2.59, 2.6, 2.61, 2.62, 2.63, 2.74, 2.78, 2.8]}, "next_atom_beyond_those_A": 3.65, "Voronoi_volume_A3": 14.3, "from_the_nearest_Rh_site_A": 0.03, "Bader_charge_e": -0.13}, "Rh_atom_farthest_off_a_site": {"height_A": 0.06, "neighbours_A": {"Rh": [2.37, 2.37, 2.49, 2.49, 2.51, 2.51, 2.58, 2.69, 2.71]}, "next_atom_beyond_those_A": 3.12, "Voronoi_volume_A3": 12.6, "from_the_nearest_Rh_site_A": 2.08}, "Ir_to_that_A": 5.31, "host_atoms_well_off_their_sites": 1, "over_the_lowest_form_eV": {"r²SCAN": 0.0}}, {"form": "B", "Ir": {"height_A": 4.47, "neighbours_A": {"Rh": [2.65, 2.66, 2.66, 2.67, 2.67, 2.68, 2.68, 2.69, 2.7, 2.72, 2.72, 2.73]}, "next_atom_beyond_those_A": 3.64, "Voronoi_volume_A3": 13.7, "from_the_nearest_Rh_site_A": 0.03, "Bader_charge_e": -0.13}, "Rh_atom_farthest_off_a_site": {"height_A": 0.08, "neighbours_A": {"Rh": [2.36, 2.38, 2.49, 2.49, 2.51, 2.51, 2.57, 2.7, 2.71]}, "next_atom_beyond_those_A": 3.07, "Voronoi_volume_A3": 12.6, "from_the_nearest_Rh_site_A": 2.06}, "Ir_to_that_A": 5.32, "host_atoms_well_off_their_sites": 1, "over_the_lowest_form_eV": {"r²SCAN": 0.02}}, {"form": "C", "Ir": {"height_A": 2.74, "neighbours_A": {"Rh": [2.54, 2.59, 2.66, 2.66, 2.67, 2.68, 2.68, 2.68, 2.71, 2.72, 2.73, 2.86]}, "next_atom_beyond_those_A": 3.77, "Voronoi_volume_A3": 13.6, "from_the_nearest_Rh_site_A": 0.08, "Bader_charge_e": -0.15}, "Rh_atom_farthest_off_a_site": {"height_A": 0.09, "neighbours_A": {"Rh": [2.36, 2.38, 2.48, 2.49, 2.51, 2.51, 2.58, 2.69, 2.7]}, "next_atom_beyond_those_A": 3.06, "Voronoi_volume_A3": 12.6, "from_the_nearest_Rh_site_A": 2.06}, "Ir_to_that_A": 5.05, "host_atoms_well_off_their_sites": 1, "over_the_lowest_form_eV": {"r²SCAN": 0.05}}, {"form": "D", "Ir": {"height_A": 1.25, "neighbours_A": {"Rh": [2.45, 2.5, 2.52, 2.55, 2.6, 2.64, 2.68, 2.72, 2.79, 2.89, 3.09]}, "next_atom_beyond_those_A": 3.64, "Voronoi_volume_A3": 14.0, "from_the_nearest_Rh_site_A": 0.17, "Bader_charge_e": -0.13}, "Rh_atom_farthest_off_a_site": {"height_A": 0.06, "neighbours_A": {"Rh": [2.37, 2.37, 2.48, 2.5, 2.53, 2.58, 2.69, 2.7], "Ir": [2.5]}, "next_atom_beyond_those_A": 3.08, "Voronoi_volume_A3": 12.6, "from_the_nearest_Rh_site_A": 2.08}, "Ir_to_that_A": 2.5, "host_atoms_well_off_their_sites": 1, "over_the_lowest_form_eV": {"r²SCAN": 0.08}}, {"form": "E", "Ir": {"height_A": 0.12, "neighbours_A": {"Rh": [2.37, 2.4, 2.49, 2.49, 2.52, 2.52, 2.56, 2.69, 2.69]}, "next_atom_beyond_those_A": 3.01, "Voronoi_volume_A3": 12.6, "from_the_nearest_Rh_site_A": 2.05, "Bader_charge_e": -0.15}, "over_the_lowest_form_eV": {"r²SCAN": 0.17}}, {"form": "F", "Ir": {"height_A": 0.07, "neighbours_A": {"Rh": [2.71, 2.73, 2.74, 2.77, 2.79, 2.79, 2.8, 2.85, 2.91, 2.92, 2.93, 2.96, 3.03]}, "next_atom_beyond_those_A": 3.74, "Voronoi_volume_A3": 16.2, "from_the_nearest_Rh_site_A": 0.07, "Bader_charge_e": -0.2}, "Rh_atom_farthest_off_a_site": {"height_A": 0.09, "neighbours_A": {"Rh": [2.37, 2.38, 2.48, 2.49, 2.5, 2.51, 2.57, 2.7], "Ir": [2.71]}, "next_atom_beyond_those_A": 3.05, "Voronoi_volume_A3": 12.6, "from_the_nearest_Rh_site_A": 2.07}, "Ir_to_that_A": 2.71, "host_atoms_well_off_their_sites": 1, "over_the_lowest_form_eV": {"r²SCAN": 0.31}}], "lowest_form_over_the_lowest_state_of_Ir_here_eV": {"r²SCAN": 1.2, "PBEsol": 1.26, "RPBE": 1.08}, "main_hops": [{"hop": 1, "between_forms": ["E", "D"], "atoms_that_move_A": [["Ir", 2.17], ["Rh", 2.16]], "Ir_at_the_top": {"height_A": 0.57, "neighbours_A": {"Rh": [2.38, 2.43, 2.49, 2.55, 2.55, 2.66, 2.7, 2.73]}, "next_atom_beyond_those_A": 3.09, "Voronoi_volume_A3": 14.1, "Bader_charge_e": -0.13}, "top_over_its_two_ends_eV": {"r²SCAN": [0.82, 0.9]}, "top_over_the_lowest_form_eV": {"r²SCAN": 0.99}}, {"hop": 2, "between_forms": ["D", "D"], "atoms_that_move_A": [["Rh", 2.38], ["Rh", 2.38]], "Rh_at_the_top": {"height_A": 0.5, "neighbours_A": {"Rh": [2.36, 2.5, 2.56, 2.59, 2.65, 2.72, 2.76], "Ir": [2.43]}, "next_atom_beyond_those_A": 3.09, "Voronoi_volume_A3": 14.2, "Bader_charge_e": -0.0}, "top_over_its_two_ends_eV": {"r²SCAN": [0.93, 0.93]}, "top_over_the_lowest_form_eV": {"r²SCAN": 1.02}}, {"hop": 3, "between_forms": ["E", "F"], "atoms_that_move_A": [["Rh", 2.63], ["Ir", 2.63]], "Ir_at_the_top": {"height_A": 0.04, "neighbours_A": {"Rh": [2.33, 2.43, 2.43, 2.52, 2.52, 2.83, 2.84, 2.97, 3.07, 3.08]}, "next_atom_beyond_those_A": 3.57, "Voronoi_volume_A3": 15.2, "Bader_charge_e": -0.06}, "top_over_its_two_ends_eV": {"r²SCAN": [1.08, 0.94]}, "top_over_the_lowest_form_eV": {"r²SCAN": 1.24}}, {"hop": 4, "between_forms": ["E", "F"], "atoms_that_move_A": [["Rh", 2.55], ["Ir", 2.38]], "Ir_at_the_top": {"height_A": 0.06, "neighbours_A": {"Rh": [2.35, 2.45, 2.45, 2.55, 2.55, 2.73, 2.76, 2.79, 2.81]}, "next_atom_beyond_those_A": 3.28, "Voronoi_volume_A3": 14.3, "Bader_charge_e": -0.12}, "top_over_its_two_ends_eV": {"r²SCAN": [1.16, 1.01]}, "top_over_the_lowest_form_eV": {"r²SCAN": 1.32}}], "lowest_route_along_[001]": {"hops_in_a_repeat": 3, "repeat_A": {"[001]": 3.8, "[1-20]": 0.0}, "highest_hop": 2, "migration_barrier_eV": {"r²SCAN": 1.02, "PBEsol": 1.11, "RPBE": 0.93}}, "lowest_route_along_[1-20]": {"hops_in_a_repeat": 2, "repeat_A": {"[001]": 1.9, "[1-20]": 4.25}, "highest_hop": 4, "migration_barrier_eV": {"r²SCAN": 1.32, "PBEsol": 1.43, "RPBE": 1.2}}}], "result": {"in the perfect crystal": {"carried_in_r²SCAN_by": "Ir in place of Rh, with one Rh vacancy", "activation_energy_eV": {"r²SCAN": 4.07, "PBEsol": 4.44, "RPBE": 3.78}}, "along [001]": {"carried_in_r²SCAN_by": "Ir as an interstitial, or on a site beside an interstitial Rh atom", "activation_energy_eV": {"r²SCAN": 2.22, "PBEsol": 2.38, "RPBE": 2.01}}, "along [1-20]": {"carried_in_r²SCAN_by": "Ir as an interstitial, or on a site beside an interstitial Rh atom", "activation_energy_eV": {"r²SCAN": 2.53, "PBEsol": 2.7, "RPBE": 2.28}}, "segregation_energy_eV_negative_if_bound": {"r²SCAN": -0.04, "PBEsol": -0.02, "RPBE": -0.03}, "easiest_top_over_the_lowest_state_in_the_perfect_crystal_eV": {"r²SCAN": 2.19, "PBEsol": 2.35, "RPBE": 1.97}, "easiest_direction_less_the_perfect_crystal_eV": {"r²SCAN": -1.85, "PBEsol": -2.07, "RPBE": -1.78}, "agreement": "The methods agree on the sign. In r²SCAN, PBEsol and RPBE the activation energy is lower along the boundary. They span 0.29 eV, or 14% of the largest.", "with_the_segregation_energy_counted": {"about": "That difference plus the segregation energy is the change in the activation energy of the flux of Ir, while it's dilute and in equilibrium with the perfect crystal. A strongly bound one soon fills its sites, and then gains less.", "easiest_direction_less_the_perfect_crystal_eV": {"r²SCAN": -1.88, "PBEsol": -2.09, "RPBE": -1.81}, "agreement": "The methods agree on the sign. In r²SCAN, PBEsol and RPBE that flux has a lower activation energy along the boundary. They span 0.28 eV, or 13% of the largest."}, "log10_rates": {"about": "The common logarithm of (kT/h) exp(−E/kT), per second, with that activation energy as E. The prefactor is assumed, and entropies and correlation are left out, so it may be off by a few powers of ten.", "at_100_C": {"easiest direction": {"r²SCAN": -17.1, "PBEsol": -19.3, "RPBE": -14.3, "spread": 5.0}, "perfect crystal": {"r²SCAN": -42.1, "PBEsol": -47.1, "RPBE": -38.2, "spread": 8.9}}, "at_400_C": {"easiest direction": {"r²SCAN": -3.5, "PBEsol": -4.7, "RPBE": -1.9, "spread": 2.8}, "perfect crystal": {"r²SCAN": -17.3, "PBEsol": -20.1, "RPBE": -15.2, "spread": 4.9}}}}, "structures": {"of": "Ir as an interstitial, or on a site beside an interstitial Rh atom, at the boundary, relaxed in r²SCAN", "cell_A": [[9.5016, -4.2492, 0.0], [0.0, 8.4984, 0.0], [0.0, 0.0, 26.248]], "boundary_at_z_A": 13.12, "symbols": "Rh Rh Rh Rh Rh Rh Rh Rh Rh Rh Rh Rh Rh Rh Rh Rh Rh Rh Rh Rh Rh Rh Rh Rh Rh Rh Rh Rh Rh Rh Rh Rh Rh Rh Rh Rh Rh Rh Rh Rh Rh Rh Rh Rh Rh Rh Rh Rh Rh Rh Rh Rh Rh Rh Rh Rh Rh Rh Rh Rh Rh Rh Rh Rh Rh Rh Rh Rh Rh Rh Rh Rh Rh Rh Rh Rh Rh Rh Rh Rh Rh Rh Rh Rh Rh Rh Rh Rh Rh Rh Rh Rh Rh Rh Rh Rh Rh Rh Rh Rh Rh Rh Rh Rh Rh Rh Rh Rh Rh Rh Rh Rh Rh Rh Rh Rh Rh Rh Rh Rh Rh Rh Rh Rh Rh Rh Rh Rh Rh Rh Rh Rh Rh Rh Rh Rh Rh Rh Rh Rh Rh Rh Rh Rh Rh Rh Rh Rh Rh Rh Ir", "lowest_form_A": [[0.95, 2.61, 1.15], [2.85, 0.88, 1.79], [2.85, 0.83, 24.38], [0.95, 2.54, 25.02], [0.95, 0.02, 26.21], [4.75, 2.61, 1.15], [6.65, 0.88, 1.79], [6.65, 0.83, 24.38], [4.75, 2.54, 25.02], [4.75, 0.02, 26.21], [2.85, 6.86, 1.15], [4.75, 5.13, 1.79], [4.75, 5.08, 24.38], [2.85, 6.79, 25.02], [2.85, 4.27, 26.21], [8.55, 2.61, 1.15], [10.45, 0.88, 1.79], [10.45, 0.83, 24.38], [8.55, 2.54, 25.02], [8.55, 0.02, 26.21], [6.65, 6.86, 1.15], [8.55, 5.13, 1.79], [8.55, 5.08, 24.38], [6.65, 6.79, 25.02], [6.65, 4.27, 26.21], [-0.95, 3.44, 2.68], [0.95, 1.71, 3.56], [2.85, 0.03, 4.36], [-0.95, 2.58, 5.22], [0.94, 0.88, 6.09], [0.95, 3.44, 6.88], [2.84, 1.73, 7.76], [0.93, 0.03, 8.59], [0.94, 2.59, 9.43], [-0.93, 3.4, 11.24], [-0.88, 0.02, 13.07], [0.97, 4.19, 13.09], [0.95, 1.62, 14.29], [-0.94, 3.33, 14.96], [2.82, 0.79, 15.88], [0.95, 2.52, 16.74], [-0.95, 4.21, 17.53], [2.85, 1.66, 18.41], [0.95, 3.36, 19.28], [0.95, 0.8, 20.07], [-0.95, 2.51, 20.95], [0.95, 4.21, 21.8], [0.95, 1.64, 22.6], [-0.95, 3.38, 23.49], [2.85, 3.43, 2.68], [4.75, 1.71, 3.57], [6.65, 0.03, 4.36], [2.85, 2.57, 5.22], [4.75, 0.88, 6.1], [4.75, 3.44, 6.87], [6.65, 1.73, 7.77], [4.76, 0.04, 8.64], [4.73, 2.6, 9.4], [6.65, 0.87, 10.35], [2.81, 3.42, 11.21], [4.6, 1.68, 11.86], [4.7, 4.25, 13.06], [4.64, 1.58, 14.31], [2.84, 3.35, 14.96], [6.65, 0.78, 15.84], [4.74, 2.52, 16.76], [2.87, 4.2, 17.56], [6.65, 1.66, 18.4], [4.76, 3.37, 19.29], [4.75, 0.8, 20.06], [2.85, 2.5, 20.94], [4.75, 4.21, 21.82], [4.75, 1.64, 22.6], [2.85, 3.37, 23.49], [0.95, 7.68, 2.68], [2.85, 5.96, 3.56], [4.75, 4.28, 4.35], [0.95, 6.82, 5.23], [2.86, 5.13, 6.09], [2.85, 7.69, 6.89], [4.76, 6.0, 7.75], [2.86, 4.28, 8.6], [2.86, 6.84, 9.43], [4.74, 5.14, 10.29], [0.97, 7.67, 11.2], [2.85, 5.95, 11.89], [2.82, 8.49, 13.08], [2.85, 5.86, 14.28], [0.96, 7.59, 14.96], [4.74, 5.06, 15.87], [2.85, 6.77, 16.73], [0.94, 8.46, 17.56], [4.76, 5.92, 18.42], [2.85, 7.61, 19.28], [2.86, 5.05, 20.07], [0.95, 6.75, 20.94], [2.85, 8.46, 21.8], [2.85, 5.89, 22.6], [0.95, 7.62, 23.49], [6.65, 3.43, 2.68], [8.55, 1.71, 3.57], [10.45, 0.03, 4.36], [6.65, 2.57, 5.23], [8.55, 0.88, 6.1], [8.54, 3.44, 6.87], [10.46, 1.73, 7.76], [8.54, 0.04, 8.64], [8.56, 2.6, 9.4], [10.49, 0.86, 10.27], [6.64, 3.5, 10.97], [8.72, 1.67, 11.87], [6.66, 2.4, 13.06], [8.67, 1.57, 14.31], [6.66, 3.41, 15.21], [10.49, 0.78, 15.88], [8.57, 2.52, 16.76], [6.65, 4.23, 17.62], [10.46, 1.66, 18.4], [8.55, 3.37, 19.29], [8.55, 0.8, 20.06], [6.65, 2.5, 20.94], [8.55, 4.21, 21.82], [8.55, 1.64, 22.6], [6.65, 3.37, 23.49], [4.75, 7.69, 2.68], [6.65, 5.96, 3.55], [8.55, 4.28, 4.35], [4.75, 6.83, 5.22], [6.65, 5.14, 6.05], [6.65, 7.68, 6.89], [8.54, 6.0, 7.75], [6.65, 4.31, 8.55], [6.65, 6.86, 9.44], [8.56, 5.14, 10.3], [4.74, 7.66, 11.23], [6.64, 5.94, 11.89], [6.65, 8.32, 13.13], [6.65, 5.86, 14.28], [4.74, 7.58, 14.95], [8.56, 5.06, 15.87], [6.65, 6.77, 16.73], [4.76, 8.46, 17.53], [8.55, 5.92, 18.42], [6.65, 7.61, 19.28], [6.65, 5.07, 20.11], [4.75, 6.76, 20.95], [6.65, 8.46, 21.81], [6.65, 5.9, 22.62], [4.75, 7.63, 23.49], [2.81, 0.86, 10.28], [0.95, 1.69, 11.88]], "top_of_the_easiest_route_A": [[0.95, 2.61, 1.15], [2.85, 0.88, 1.79], [2.85, 0.83, 24.38], [0.95, 2.54, 25.02], [0.95, 0.02, 26.21], [4.75, 2.61, 1.15], [6.65, 0.88, 1.79], [6.65, 0.83, 24.38], [4.75, 2.54, 25.02], [4.75, 0.02, 26.21], [2.85, 6.86, 1.15], [4.75, 5.13, 1.79], [4.75, 5.08, 24.38], [2.85, 6.79, 25.02], [2.85, 4.27, 26.21], [8.55, 2.61, 1.15], [10.45, 0.88, 1.79], [10.45, 0.83, 24.38], [8.55, 2.54, 25.02], [8.55, 0.02, 26.21], [6.65, 6.86, 1.15], [8.55, 5.13, 1.79], [8.55, 5.08, 24.38], [6.65, 6.79, 25.02], [6.65, 4.27, 26.21], [-0.95, 3.4, 2.68], [0.95, 1.66, 3.56], [2.85, -0.04, 4.36], [-0.95, 2.49, 5.22], [0.95, 0.77, 6.09], [0.95, 3.32, 6.89], [2.85, 1.6, 7.73], [0.95, -0.14, 8.59], [0.95, 2.42, 9.39], [-0.92, 3.2, 11.26], [-0.35, 1.99, 13.62], [0.95, 4.38, 13.17], [2.25, 1.99, 13.62], [-1.04, 3.69, 15.12], [2.86, 0.97, 15.88], [0.95, 2.7, 16.67], [-0.94, 4.39, 17.58], [2.85, 1.81, 18.39], [0.95, 3.49, 19.26], [0.95, 0.92, 20.05], [-0.95, 2.59, 20.93], [0.95, 4.27, 21.8], [0.95, 1.7, 22.59], [-0.95, 3.41, 23.49], [2.85, 3.4, 2.68], [4.75, 1.66, 3.56], [6.65, -0.04, 4.36], [2.85, 2.49, 5.22], [4.75, 0.76, 6.09], [4.74, 3.31, 6.88], [6.64, 1.59, 7.76], [4.78, -0.14, 8.59], [4.74, 2.42, 9.43], [6.65, 0.7, 10.31], [2.82, 3.2, 11.26], [4.74, 1.49, 11.88], [4.76, 4.25, 13.04], [4.81, 1.86, 14.27], [2.94, 3.69, 15.12], [6.61, 1.01, 15.87], [4.77, 2.72, 16.76], [2.84, 4.39, 17.58], [6.66, 1.82, 18.41], [4.75, 3.5, 19.28], [4.75, 0.92, 20.06], [2.85, 2.59, 20.93], [4.75, 4.28, 21.8], [4.75, 1.7, 22.6], [2.85, 3.41, 23.49], [0.95, 7.65, 2.68], [2.85, 5.91, 3.56], [4.75, 4.21, 4.36], [0.95, 6.73, 5.23], [2.85, 5.02, 6.09], [2.85, 7.56, 6.88], [4.76, 5.84, 7.76], [2.86, 4.12, 8.62], [2.87, 6.66, 9.41], [4.75, 4.95, 10.31], [0.95, 7.4, 11.13], [2.86, 5.73, 11.85], [2.91, 8.21, 12.84], [2.85, 6.09, 14.26], [0.95, 7.89, 14.84], [4.79, 5.26, 15.88], [2.84, 6.96, 16.71], [0.95, 8.64, 17.48], [4.74, 6.07, 18.41], [2.84, 7.74, 19.27], [2.85, 5.18, 20.08], [0.95, 6.85, 20.95], [2.85, 8.53, 21.8], [2.85, 5.95, 22.61], [0.95, 7.66, 23.49], [6.65, 3.4, 2.68], [8.55, 1.66, 3.56], [10.45, -0.04, 4.35], [6.65, 2.48, 5.22], [8.55, 0.77, 6.09], [8.55, 3.31, 6.88], [10.45, 1.59, 7.76], [8.55, -0.13, 8.62], [8.53, 2.41, 9.41], [10.45, 0.67, 10.3], [6.61, 3.23, 11.18], [8.54, 1.48, 11.85], [8.5, 3.96, 12.84], [8.55, 1.84, 14.26], [6.67, 3.55, 14.9], [10.45, 1.01, 15.85], [8.56, 2.71, 16.71], [6.65, 4.38, 17.54], [10.45, 1.82, 18.4], [8.56, 3.5, 19.27], [8.56, 0.93, 20.08], [6.65, 2.6, 20.94], [8.55, 4.28, 21.8], [8.55, 1.7, 22.61], [6.65, 3.41, 23.49], [4.75, 7.65, 2.68], [6.65, 5.91, 3.56], [8.55, 4.21, 4.36], [4.75, 6.73, 5.22], [6.65, 5.01, 6.09], [6.66, 7.56, 6.88], [8.55, 5.85, 7.73], [6.62, 4.11, 8.59], [6.67, 6.67, 9.43], [8.49, 4.92, 10.26], [4.79, 7.48, 11.18], [6.66, 5.74, 11.88], [6.64, 8.5, 13.04], [6.59, 6.11, 14.27], [4.73, 7.8, 14.9], [8.54, 5.22, 15.88], [6.63, 6.97, 16.76], [4.75, 8.63, 17.54], [8.55, 6.06, 18.39], [6.65, 7.75, 19.28], [6.65, 5.17, 20.06], [4.75, 6.85, 20.94], [6.65, 8.53, 21.81], [6.65, 5.95, 22.6], [4.75, 7.66, 23.49], [2.92, 0.67, 10.26], [0.95, 1.36, 11.67]]}, "notes_on_the_results": {"doubts": ["For Ir in place of Rh, with one Rh vacancy, at the boundary: its highest hop along [001] moves 3 atoms at once, by 7.4 Å in all, in a cell only 8.5 Å wide, so its barrier may depend on that width.", "For Ir as an interstitial, or on a site beside an interstitial Rh atom, at the boundary: at its highest point along [001] the two sides have sheared by 0.4 Å, which one defect couldn't do to a wide boundary, so that barrier may depend on the cell's width."]}, "run_times": ["search for forms and paths on the learned potential PET-MAD, 23 runs (107 to 151 atoms): 2 to 3,048 s each on 8 vCPUs (AMD EPYC, Intel Xeon).", "search for forms and paths on the learned potential PET-MAD, 2 runs (149 to 151 atoms): 1,829 to 6,585 s each on 16 vCPUs (AMD EPYC).", "force constants on the learned potential PET-MAD, from which DFT's optimiser starts, 30 runs (149 to 151 atoms): 47 to 360 s each on 8 vCPUs (AMD EPYC, Intel Xeon).", "r²SCAN relaxations of forms, paths and saddles in the DFT code, 33 runs (149 to 151 atoms): 15 to 146 s each on one H100.", "r²SCAN single point, with a search for lower electronic states, in the DFT code, 33 runs (107 to 151 atoms): 43 to 111 s each on one H100.", "PBEsol stresses of the perfect crystal, for its lattice, in the DFT code (1 atoms): 6 s on 16 vCPUs (AMD EPYC).", "PBEsol single point, with a search for lower electronic states, in the DFT code, 11 runs (149 to 151 atoms): 27 to 31 s each on one H100.", "RPBE stresses of the perfect crystal, for its lattice, in the DFT code (1 atoms): 5 s on 16 vCPUs (AMD EPYC).", "RPBE single point, with a search for lower electronic states, in the DFT code, 11 runs (149 to 151 atoms): 27 to 46 s each on one H100.", "PBEsol single point, with a search for lower electronic states, in the DFT code (150 atoms): 33 s on one H200.", "RPBE single point, with a search for lower electronic states, in the DFT code (150 atoms): 27 s on one H200.", "r²SCAN relaxations of forms, paths and saddles in the DFT code, 6 runs (107 to 108 atoms): 317 to 872 s each on 8 vCPUs (AMD EPYC 9755).", "PBEsol single point, with a search for lower electronic states, in the DFT code, 5 runs (107 to 108 atoms): 139 to 464 s each on 8 vCPUs (AMD EPYC, AMD EPYC 9755).", "RPBE single point, with a search for lower electronic states, in the DFT code, 5 runs (107 to 108 atoms): 259 to 530 s each on 8 vCPUs (AMD EPYC, AMD EPYC 9755).", "r²SCAN single point, with a search for lower electronic states, in the DFT code (108 atoms): 765 s on 16 vCPUs (Intel Xeon)."]}